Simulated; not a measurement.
{"property": "binding of a point defect to a dislocation", "host": "Ta", "host_structure": "bcc", "dislocation": "1/2⟨111⟩ screw dislocation", "burgers_vector": "1/2⟨111⟩, 2.84 Å long", "line": "⟨111⟩", "defect": "Hf in place of Ta", "series": ["Substitutes for Ta, and its vacancy, at the 1/2⟨111⟩ screw dislocation in Ta, by defect", "Hf in place of Ta at the dislocations of Ta, by dislocation", "Substitutional Hf at the 1/2⟨111⟩ screw dislocation in bcc elements, by host"], "definition": "The defect's energy in the perfect crystal less that at its best place found at the core, each over the same cell without it, so that a positive value means attraction. The defect is defined by the atoms added and removed, and may take any shape.", "cell": "A periodic cell of 405 atoms, 8.5 Å long along the line, has two straight dislocations of opposite sign. Each lies 20 Å from the nearest other, and the cell was strained to cancel its mean normal stresses across the line, which leaves shear stresses of up to 0.2 GPa. One dislocation takes the defect.", "method": "Plane-wave PAW DFT in our DFT code, at 0 K, with no vibrations or spin–orbit coupling. Every run has a cutoff of 330 eV (the middle of its fade, and below the program's default for many elements), with our DFT code's larger frozen core for Ta, and Gaussian smearing of 0.25 eV. PBEsol relaxed the structures, at its own lattice. The values in r²SCAN and RPBE are single points on those, scaled to each one's own volume. Each supercell's energy follows our DFT code's search for lower electronic states, magnetic ones included. The reference is a perfect supercell of 216 atoms with the same length along the line. Forces are under 0.02 eV/Å, with the atoms over 11 Å across the line from the defect held, on a 1×1×2 k-mesh that is shifted by a quarter step. Half-shifted meshes of 2×2×7 and 3×3×7 in the two cells, run from the same moments with no new search, change PBEsol's binding by -0.01 eV, which is added to each method's value. They also decide between places within 0.08 eV.", "search": "At the core the learned potential PET-MAD made 29 relaxations, from unlike sites and from random leaps. DFT relaxed 4 structures: the lowest of those and some sites picked for their strain or bonding. The perfect crystal was searched likewise, with 1 in DFT.", "known_errors": "This kind of calculation narrowly missed its check against measurements. r²SCAN gave 9 of 13 bindings within a factor of 1.5 (median error 18%), while H in Al, N in Fe, O in Ta and Ag in Al were 36 to 70% too weak. Differences between like cases had 13 of 16 signs right, but a median error of 53%, where 50% was allowed. That covers only the hosts Al, Fe, Ni, Cu, Ag, Ta and W. In a test with embedded-atom potentials, this cell bound a vacancy 1% more strongly in W and 7% more strongly in Fe than a cell over twice as wide. In 5 DFT repeats, a line at least half as long again changed the binding by 0.015 eV (3%) on average. In 11 random cases, a search twice as wide and from another seed changed none by over 0.03 eV (3%). On nine bindings in Al, Cu, Mo and W, eight of them in smaller cells, r²SCAN in VASP differed by 0.012 eV (2%) on average, and by at most 0.035 eV (9%). On 27 in Al, Nb and Ta it differed by 0.029 eV (4%) on average, and most for Fe, whose moments differed too: by 0.12 eV (14%) in Ta, and by 0.23 eV in Nb, where our DFT code found no binding. In 58 tests of r²SCAN, PBEsol and RPBE on small cells, these settings gave forces within 0.5% of those at 600 eV with the default cores.", "binding_energy_eV": {"PBEsol": 0.2, "r²SCAN": 0.17, "RPBE": 0.16}, "agreement": "All find attraction. They span 0.04 eV, or 23% of their mean size.", "by_place": {"about": "PBEsol's binding at each unlike place that it relaxed, on the relaxations' mesh, plus the finer meshes' change of the best place's binding. So the other rows can be 0.1 eV off.", "columns": ["x from the core's middle (Å)", "y", "the clean site's volume (% over the crystal's)", "nearest atoms", "binding (eV)"], "rows": [[-0.2, 1.4, 2.5, "12 Ta at 2.82–3.35 Å", 0.2], [2.5, 1.4, 0.6, "12 Ta at 2.83–3.33 Å", 0.11], [-9.6, -10.2, 0.1, "14 Ta at 2.88–3.30 Å", 0.01, "between the dislocations"], [-1.6, -5.6, -0.3, "14 Ta at 2.84–3.41 Å", -0.01]]}, "structures_in_PBEsol": {"about": "Of the main states. Atoms are given in Å from the guest, with z along the line, and at the core y normal to {110}. The crystal's nearest neighbours are 2.84 Å apart. A Löwdin charge depends on its basis, and suits only a comparison of the two places.", "clean_core": {"atoms_unlike_the_crystal's_by_common_neighbour_analysis_in_2.84_ang_of_line": {"other": 3}}, "at_the_core": {"ang_from_the_core's_middle": 1.4, "clean_site's_Voronoi_volume_percent_over_the_crystal's": 2.5, "nearest_atoms": "12 Ta at 2.82–3.35 Å", "ang_off_its_site": 0.02, "host_atoms_that_moved_over_0.3_bonds": 0, "Lowdin_charge_e": -0.08, "moment_added_to_the_cell_muB": 0.0, "atoms": ["Hf 0.00 0.00 0.00", "Ta -2.79 0.02 -0.47", "Ta 2.80 0.02 0.43", "Ta -0.02 0.00 2.88", "Ta 1.37 -2.37 0.90", "Ta 0.03 0.00 -2.89", "Ta -1.36 -2.37 -0.95", "Ta -1.38 2.33 1.14", "Ta 1.39 2.33 -1.16", "Ta 1.36 2.31 1.70", "Ta -1.36 2.31 -1.72", "Ta -1.34 -2.36 1.91", "Ta 1.35 -2.37 -1.95", "Ta -2.75 0.01 2.38", "Ta 2.76 0.01 -2.42", "Ta 2.74 0.02 3.27"]}, "in_the_perfect_crystal": {"nearest_atoms": "14 Ta at 2.88–3.28 Å", "ang_off_its_site": 0.0, "host_atoms_that_moved_over_0.3_bonds": 0, "Lowdin_charge_e": -0.06, "moment_added_to_the_cell_muB": 0.0, "atoms": ["Hf 0.00 0.00 0.00", "Ta 0.00 0.00 -2.88", "Ta 0.00 0.00 2.88", "Ta -2.73 0.00 -0.96", "Ta 2.73 0.00 0.96", "Ta 1.37 -2.36 -0.96", "Ta -1.37 2.36 0.96", "Ta -1.37 -2.36 0.97", "Ta 1.37 2.36 -0.97", "Ta -1.34 -2.32 -1.89", "Ta 1.34 -2.32 1.89", "Ta 1.34 2.32 1.89", "Ta -1.34 2.32 -1.89", "Ta 2.68 0.00 -1.89", "Ta -2.68 0.00 1.89"]}}, "run_times": ["PBEsol relaxation of the host alone in the dipole's cell, with a search for lower electronic states, in our DFT code (405 atoms): 93 s on one H100.", "a search of a defect's sites and shapes, with the learned potential PET-MAD, 2 runs (216 to 405 atoms): 63 to 73 s each on 16 vCPUs (AMD EPYC).", "PBEsol relaxation of the defect in the dipole's cell, with a search for lower electronic states, in our DFT code, 4 runs (405 atoms): 80 to 89 s each on one H100.", "PBEsol single point of the host alone in the dipole's cell, on a finer mesh, in our DFT code (405 atoms): 29 s on one H200.", "PBEsol single point of the defect in the dipole's cell, on a finer mesh, in our DFT code (405 atoms): 34 s on one H100.", "r²SCAN single point of the defect in the dipole's cell, with a search for lower electronic states, in our DFT code (405 atoms): 136 s on one H100.", "r²SCAN single point of the host alone in the dipole's cell, with a search for lower electronic states, in our DFT code (405 atoms): 117 s on one H200.", "RPBE single point of the defect in the dipole's cell, with a search for lower electronic states, in our DFT code (405 atoms): 67 s on one H100.", "RPBE single point of the host alone in the dipole's cell, with a search for lower electronic states, in our DFT code (405 atoms): 63 s on one H200.", "PBEsol relaxation of the host alone in the perfect supercell, with a search for lower electronic states, in our DFT code (216 atoms): 680 s on 16 vCPUs (AMD EPYC).", "PBEsol relaxation of the defect in the perfect supercell, with a search for lower electronic states, in our DFT code (216 atoms): 28 s on one H100.", "PBEsol single point of the host alone in the perfect supercell, on a finer mesh, in our DFT code (216 atoms): 20 s on one H200.", "PBEsol single point of the defect in the perfect supercell, on a finer mesh, in our DFT code (216 atoms): 23 s on one H100.", "r²SCAN single point of the defect in the perfect supercell, with a search for lower electronic states, in our DFT code (216 atoms): 41 s on one H100.", "r²SCAN single point of the host alone in the perfect supercell, with a search for lower electronic states, in our DFT code (216 atoms): 1,587 s on 16 vCPUs (AMD EPYC).", "RPBE single point of the defect in the perfect supercell, with a search for lower electronic states, in our DFT code (216 atoms): 25 s on one H100.", "RPBE single point of the host alone in the perfect supercell, with a search for lower electronic states, in our DFT code (216 atoms): 688 s on 16 vCPUs (AMD EPYC)."]}